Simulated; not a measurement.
{"material": "R32 Ni₃Se₂(01-12) on I-42d AgInSe₂(110)", "family": "metals on semiconductors and insulators", "design": {"substrate": "AgInSe2", "film": "Ni3Se2", "fit": 1}, "method": "One abrupt interface between two stoichiometric slabs in vacuum, at 0 K, with the film strained to the substrate. Indices are on the axes of each space group's standard setting. Each crystal was relaxed beforehand in r²SCAN+rVV10 in VASP. The learned potential PET-MAD ranked its faces and endings, and with D3 chose the arrangement, and but for magnetic metals and some other magnets set the film's thinning and inner displacements and each slab's far face, which DFT holds as they are. r²SCAN+rVV10 in our DFT code (PAW, 480 eV, dipole correction) relaxed up to 6 Å on each side of the interface, and the same atoms of each slab alone, for up to three pairs of endings. The values are those of the pair with the highest work of separation less the cost of its two cuts, which is the potential's less what the bare slabs gain in DFT. Band edges are those of the unstrained bulk crystals in HSE06, plus any spin–orbit shift from r²SCAN in VASP, lined up by the atoms' potentials in each slab's middle, and followed to the interface along any field there.", "check_against_measurements": {"summary": "The barriers were compared with published measurements on 249 pairs, whatever face was measured and with a pair's two barriers related by its measured gap, and were 0.45 eV off for electrons and 0.53 for holes (root mean square), with the largest misses on wide gaps. Their differences between two substrates under one metal beat predicting none, though for electrons only narrowly without the gaps of over 5 eV, but those between two metals on one substrate didn't: they were 0.44 eV off against 0.38, though 70% of those measured at 0.2 eV or more had the right sign. The works were compared with those of 62 pairs, mostly from liquid drops on ceramics or glass and then raised by 28% (the median by which the solid metals' calculated surface energies exceed their liquids' measured surface tensions), and were 0.76 J/m² too high on average, most of all on nitrides, SiC and diamond, and their differences were worse than predicting none (1.04 against 0.54 J/m²). The dipole is unchecked. Where two metals' barriers were calculated to differ by 0.65 eV or more, the measured difference was typically a third of that, so a ranking of metals is the calculation's, and may not hold in real contacts. The 25 electron barriers that were calculated at 0.6 eV or less, with 1.5 eV or more for holes, were 0.5 eV too low on average. About a fifth of the library was added after this comparison: most of its magnets, ordered alloys and semimetals, every crystal of over 24 atoms, and those with Pr, Nd or a noble gas. Eleven electron barriers with those metals, seven of them Cr's, were then 0.77 eV off, or 0.43 without Cr on BN, which was 2.2 eV too low. Three more were stopped unfinished.", "properties": {"electron barrier": {"bar": "missed, with an error in a change of substrate of 0.63 eV, against a bar of 0.40 and 1.31 for predicting no change", "least_change_taken_as_resolved": "0.65 eV"}, "hole barrier": {"bar": "missed, with an error in a change of substrate of 0.80 eV, against a bar of 0.40 and 1.71 for predicting no change", "least_change_taken_as_resolved": "0.8 eV"}}, "failed": {"a barrier's change between two metals on one substrate": "an error of 0.44 eV, against a bar of 0.40 and 0.38 for predicting no change", "work of separation": "an error in a change of 1.04 J/m², against a bar of 0.45 and 0.54 for predicting no change"}}, "known_limit": "Against measurements of liquid metals on crystals with a gap, this method's works of separation did worse than predicting no change. They are those of ideal, clean faces, and can be many times the measured ones, above all on diamond, SiC and nitrides. Our DFT code often warns that a k-mesh, which is shifted off Γ, lacks the crystal's symmetry. For 107 bulk crystals with that warning, the HSE06 gaps were within 0.1 eV of VASP's. Its effect on the slabs is untested.", "warnings": ["Nothing tests how far the two crystals would react in time, or whether this interface could be grown. Other faces, endings or oxygen contents can give very different values."], "caution": "Some of these results are doubtful; see the notes after them.", "substrate": {"formula": "AgInSe2", "space_group": "I-42d", "lattice_lengths_A": [6.128, 6.128, 11.779], "face": "(110)", "cells_in_the_ending": 1, "outer_planes_before_relaxing": "AgInSe₂, AgInSe₂ at 2.2 Å", "on_the_relaxed_bare_face": "each element's outermost atom lies at a depth of 0.0 Å for Se, 1.1 Å for In and 1.2 Å for Ag", "hse06_gap_eV": 0.88, "r2scan_rvv10_gap_without_spin_orbit_coupling_eV": 0.36, "spin_orbit_coupling_included": true, "bare_ionisation_energy_eV": 5.91, "bare_electron_affinity_eV": 5.03}, "film": {"formula": "Ni3Se2", "space_group": "R32", "lattice_lengths_A": [5.96, 5.96, 7.173], "face": "(01-12)", "cells_in_the_ending": 1, "outer_planes_before_relaxing": "Se, Ni at 0.8 Å, Ni at 1.5 Å, Ni at 2.3 Å (the cut goes through a plane of Se₂, and leaves it partly filled, with Se)", "on_the_relaxed_bare_face": "each element's outermost atom lies at a depth of 0.0 Å for Se and 0.7 Å for Ni", "note": "The lattice lengths are the unstrained crystal's, and the bare levels the strained film's.", "bare_work_function_eV": 4.92}, "fit": "2 cells of Ni₃Se₂(01-12) on 1 of AgInSe₂(110), with [20-2-1] along [1-11], in 51.0 Å² and 84 atoms; the film is strained by +3.4% and −1.2% in the plane and −0.9% along its normal", "values": {"electron_barrier_eV": -0.16, "hole_barrier_eV": 1.05, "work_of_separation_J_per_m2": 0.97, "shortest_distance_across_A": 2.34, "interface_dipole_eV": 0.05}, "standard_errors": {"electron_barrier_eV": 0.2, "hole_barrier_eV": 0.2, "interface_dipole_eV": 0.2}, "definitions": {"electron_barrier_eV": "The substrate's conduction edge less the Fermi level.", "hole_barrier_eV": "The Fermi level less the substrate's valence edge.", "work_of_separation_J_per_m2": "The energy to part the interface into two relaxed slabs, with the film still strained.", "shortest_distance_across_A": "The shortest distance between an atom of the substrate and one of the film.", "interface_dipole_eV": "How far joining raises the film's levels against the substrate's, from where a common vacuum level puts them.", "standard_errors": "Rough allowances for tied endings, a field in a slab, charge in r²SCAN's bands or a semimetal's gap on the k-mesh. They aren't statistical, and leave out the method's own error."}, "search": ["the learned potential PET-MAD, with D3's dispersion, relaxed 32 placings, and has a work of separation of 1.05 J/m² for this one", "AgInSe₂ ends, before relaxing and in one cell of its face, in AgInSe₂, AgInSe₂ at 2.2 Å", "Ni₃Se₂ ends, before relaxing and in one cell of its face, in Se, Ni at 0.8 Å, Ni at 1.5 Å, Ni at 2.3 Å (the cut goes through a plane of Se₂, and leaves it partly filled, with Se)", "Ni₃Se₂ is chiral, and the search may have laid it in either hand"], "other_endings": [], "bonding": "shortest distance across 2.34 Å (Ni–Se, the film's atom first); contacts within 1.17 times their covalent radii and 0.7 Å of both atoms' shortest: Ni–Se 5.9 per nm² at 2.34–2.52 Å, Se–In 2.0 per nm² at 2.67 Å, Se–Ag 2.0 per nm² at 2.90 Å, Ni–In 2.0 per nm² at 3.04 Å", "structure": {"cell_A": [[7.312, 0.0, 0.0], [-2.176, 6.981, 0.0], [0.0, 0.0, 48.0]], "symbols": "Se Ag In Se Se Ag In Se Se Ag In Se Se Ag In Se Se Ag In Se Se Ag In Se Se Ag In Se Se Ag In Se Se Ag In Se Se Ag In Se Se Ag In Se Se Ni Ni Ni Se Se Ni Ni Ni Se Se Ni Ni Ni Se Se Ni Ni Ni Se Se Ni Ni Ni Se Se Ni Ni Ni Se Se Ni Ni Ni Se Se Ni Ni Ni Se", "substrate_atoms": 44, "positions_from_the_learned_potential_A": [[2.7, 6.18, 6.57], [2.33, 3.94, 7.75], [6.84, 0.23, 7.7], [0.02, 2.69, 7.12], [-0.86, 6.19, 9.25], [1.83, 6.79, 8.95], [-1.11, 3.61, 9.26], [3.83, 2.53, 9.33], [0.09, 2.65, 11.38], [7.29, 0.0, 11.4], [2.56, 3.46, 11.4], [2.64, 6.07, 11.39], [3.74, 2.6, 13.54], [6.22, 3.49, 13.56], [3.66, 0.0, 13.56], [-0.98, 6.13, 13.59], [2.68, 6.13, 15.71], [2.57, 3.49, 15.73], [7.31, 0.0, 15.73], [0.08, 2.6, 15.75], [-1.0, 6.09, 17.87], [3.66, 0.0, 17.9], [6.22, 3.49, 17.9], [3.77, 2.64, 17.92], [0.11, 2.64, 20.04], [7.31, 0.0, 20.06], [2.57, 3.49, 20.06], [2.65, 6.09, 20.09], [3.74, 2.6, 22.21], [6.22, 3.49, 22.23], [3.66, 0.0, 22.23], [-0.98, 6.13, 22.25], [2.63, 6.25, 24.5], [2.41, 3.68, 24.17], [7.3, 0.02, 24.35], [0.02, 2.61, 24.46], [-0.83, 6.05, 26.38], [3.99, 0.01, 27.05], [5.99, 3.48, 26.51], [3.54, 2.61, 26.37], [-0.15, 2.55, 28.71], [6.82, 0.02, 27.95], [2.23, 3.58, 28.42], [2.81, 5.89, 29.43], [2.99, 5.93, 41.43], [2.05, 3.94, 40.65], [-0.22, 3.9, 39.77], [3.6, 5.35, 39.23], [2.68, 0.45, 38.52], [1.71, 4.06, 38.41], [-0.16, 5.3, 37.74], [2.19, 2.25, 37.02], [3.3, 0.08, 36.29], [2.89, 5.69, 35.6], [-0.72, 5.75, 35.51], [2.19, 3.55, 34.81], [-0.21, 3.97, 34.1], [3.48, 5.3, 33.35], [2.68, 0.42, 32.74], [1.63, 4.0, 32.57], [-0.2, 5.27, 31.95], [4.66, 5.72, 31.15], [3.24, 0.05, 30.5], [-0.8, 5.8, 29.81], [0.42, 2.44, 41.43], [6.79, 0.45, 40.65], [4.52, 0.41, 39.77], [1.04, 1.86, 39.23], [5.25, 3.94, 38.52], [6.45, 0.57, 38.41], [4.59, 1.81, 37.74], [4.76, 5.74, 37.02], [5.86, 3.57, 36.29], [0.32, 2.2, 35.6], [4.02, 2.26, 35.51], [6.94, 0.05, 34.82], [4.55, 0.48, 34.11], [0.92, 1.8, 33.38], [5.25, 3.95, 32.67], [6.42, 0.49, 32.58], [4.64, 1.78, 32.01], [2.24, 2.22, 31.32], [5.85, 3.6, 30.38], [4.0, 2.17, 29.85]], "relaxed_positions_A": [[2.7, 6.18, 6.57], [2.33, 3.94, 7.75], [6.84, 0.23, 7.7], [0.02, 2.69, 7.12], [-0.86, 6.19, 9.25], [1.83, 6.79, 8.95], [-1.11, 3.61, 9.26], [3.83, 2.53, 9.33], [0.09, 2.65, 11.38], [7.29, 0.0, 11.4], [2.56, 3.46, 11.4], [2.64, 6.07, 11.39], [3.74, 2.6, 13.54], [6.22, 3.49, 13.56], [3.66, 0.0, 13.56], [-0.98, 6.13, 13.59], [2.68, 6.13, 15.71], [2.57, 3.49, 15.73], [7.31, 0.0, 15.73], [0.08, 2.6, 15.75], [-1.0, 6.09, 17.87], [3.66, 0.0, 17.9], [6.22, 3.49, 17.9], [3.77, 2.64, 17.92], [0.11, 2.64, 20.04], [7.31, 0.0, 20.06], [2.57, 3.49, 20.06], [2.65, 6.09, 20.09], [3.74, 2.6, 22.21], [6.22, 3.49, 22.23], [3.66, 0.0, 22.23], [-0.98, 6.13, 22.25], [2.63, 6.26, 24.49], [2.45, 3.66, 24.22], [7.29, 0.04, 24.35], [0.01, 2.63, 24.45], [-0.84, 6.08, 26.37], [3.99, 0.02, 27.08], [5.96, 3.51, 26.52], [3.51, 2.63, 26.43], [-0.19, 2.53, 28.69], [6.8, 0.01, 27.96], [2.2, 3.55, 28.55], [2.82, 5.88, 29.46], [3.06, 5.9, 41.41], [2.11, 3.92, 40.64], [-0.16, 3.88, 39.76], [3.67, 5.32, 39.22], [2.75, 0.43, 38.51], [1.77, 4.03, 38.4], [-0.09, 5.27, 37.72], [2.25, 2.23, 37.01], [3.36, 0.06, 36.28], [2.96, 5.67, 35.58], [-0.66, 5.73, 35.5], [2.24, 3.52, 34.8], [-0.15, 3.94, 34.09], [3.52, 5.28, 33.34], [2.71, 0.38, 32.74], [1.68, 3.99, 32.56], [-0.19, 5.23, 31.93], [4.67, 5.7, 31.15], [3.23, 0.04, 30.51], [-0.8, 5.79, 29.81], [0.49, 2.41, 41.41], [6.85, 0.43, 40.64], [4.58, 0.39, 39.76], [1.1, 1.83, 39.22], [5.31, 3.92, 38.51], [6.52, 0.54, 38.4], [4.65, 1.78, 37.72], [4.82, 5.72, 37.01], [5.93, 3.55, 36.28], [0.39, 2.18, 35.58], [4.09, 2.24, 35.5], [6.99, 0.02, 34.81], [4.6, 0.45, 34.11], [0.98, 1.79, 33.36], [5.29, 3.93, 32.66], [6.46, 0.49, 32.58], [4.62, 1.76, 32.02], [2.26, 2.21, 31.28], [5.82, 3.59, 30.39], [4.04, 2.11, 29.84]], "largest_force_eV_per_A": 0.022}, "notes_on_the_results": {"warnings": ["The Fermi level has reached r²SCAN's own conduction band, whose carriers hold it back, so the barriers are less sure. The edges are read just behind the relaxed atoms.", "A negative barrier's size isn't reliable, since the edges were corrected after the charge had settled, and the k-mesh misses the band's extremum. It means that there is little or no barrier, and that the other is about the gap."]}, "run_times": ["structure search with the learned potential PET-MAD and D3 (84 atoms): 136 s on 16 vCPUs (AMD EPYC).", "r²SCAN+rVV10 potentials and edges of a bulk crystal in our DFT code (8 atoms): 7 s on 16 vCPUs (AMD EPYC).", "HSE06 band edges of a bulk crystal in our DFT code (8 atoms): 14 s on 16 vCPUs (AMD EPYC).", "r²SCAN+rVV10 relaxation of a slab in our DFT code, 3 runs (40 to 84 atoms): 32 to 252 s each on 16 vCPUs (AMD EPYC, Intel Xeon).", "r²SCAN+rVV10 single point of a slab in our DFT code, 3 runs (40 to 84 atoms): 63 to 500 s each on 16 vCPUs (AMD EPYC, Intel Xeon)."]}